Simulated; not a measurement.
{"property": "how strain changes a point defect's energies", "host": "wurtzite AlN", "formula": "AlN", "defect": "Ge on a site of Al paired with an interstitial H", "symbol": "Ge_Al–H_i", "method": "Plane-wave PAW DFT, in a supercell of 160 sites with one k-point away from Γ, Gaussian smearing of 0.01 eV and no symmetry, at 0 K and without vibrations, dispersion or spin–orbit coupling. Each charge starts from its own lowest site, structure and spin, which a search of many sites, rebonded shapes and random moves had found in r²SCAN and HSE06, without strain and with an older build. HSE06 relaxed the atoms to 0.005 eV/Å without strain, and to 0.01 at each strain of the series. DD-r²SCAN and r²SCAN each moved the atoms again, without strain. Each method has its own lattice and elastic constants, and its cutoff's middle is 510 eV in HSE06, 570 eV in DD-r²SCAN and 570 eV in r²SCAN. DD-r²SCAN is a dielectric-dependent global hybrid on r²SCAN, whose 23.6% of exact exchange is the inverse of r²SCAN's optical permittivity. G₀W₀ gives only the slope of the host's gap, on r²SCAN's orbitals and lattice and among 6×6×2 k-points, and warned that its gap or screening isn't converged. Each relaxed cell was searched for lower electronic states. A strained one starts from the unstrained structure and magnetic order, so another form may come lower under strain. Dipoles come from the stress less the perfect supercell's, averaged over the defect's own symmetry. Charged formation energies have Kumagai and Oba's correction, with r²SCAN's static permittivity and its slope in the strain. Their dipoles take the band edge's own slope, in place of the program's estimated offset.", "known_error": "Against measurements, and as a share of their mean size, HSE06 missed the volumes of 12 dopants in Si, Ge, GaAs and diamond by 20% on average, the pressure shifts of 16 levels in Si, Ge, GaAs and InP by 19%, and the traceless dipoles of 6 defects in Si and diamond by 26%, with every clear sign right. Most of those levels' shifts are largely the band's own. No other host was checked, and so no oxide or nitride.", "definitions": "Strain and stress are positive in tension. The conventional cell's a lies along x and its b in the plane of x and y, and tensors are listed as xx, yy, zz, yz, xz and xy. The elastic dipole is minus the formation energy's slope in the strain, with the atoms' chemical potentials fixed. The relaxation volume is that energy's slope in the pressure, where 1 Å³ is 6.24 meV/GPa. It's the crystal's change of volume at a fixed number of sites. An atom's listed neighbours are only its nearest, and may leave out bonds that are over about a tenth longer. A charged defect's values depend on where its electrons go, and have the Fermi level tied to the valence band's top unless they name the conduction band. Where a strain splits either edge, dipoles and slopes take its mean, while the series takes the highest valence state and the lowest conduction one. Under biaxial strain the crystal is a film on the named plane with a free face, and under uniaxial stress a bar along the named direction with free sides, both by linear elasticity. Slopes are for the printed orientation under each equivalent plane or direction. The series takes at each sign the one that lowers the energy most, as if the defect could turn. Each charge is oriented and turned by itself, so the difference of two charges' printed slopes needn't be a level's. The values hold only for the printed form and its copies under the host's symmetry. Any form on an unlike site or along an unlike bond (basal instead of along c, or the reverse) wasn't strained, though it can lie close in energy and have slopes of the other sign.", "notes": ["At the charge +2: In the search this pair lay above its separated parts at every Fermi level, so it isn't bound, and would last only while they can't move.", "At the charge -2: In the search this pair lay above its separated parts at every Fermi level, so it isn't bound, and would last only while they can't move."], "host_crystal": {"space_group": "P6_3mc", "a_b_c_Å": {"HSE06": [3.105, 3.105, 4.968], "DD-r²SCAN": [3.094, 3.094, 4.951], "r²SCAN": [3.107, 3.107, 4.979]}, "volume_per_atom_Å3": {"HSE06": 10.37, "DD-r²SCAN": 10.26, "r²SCAN": 10.41}, "bulk_modulus_GPa": {"HSE06": 212, "DD-r²SCAN": 220, "r²SCAN": 210}, "elastic_constants_in_HSE06_GPa": {"C11": 406, "C12": 140, "C13": 110, "C33": 381, "C44": 123, "C66": 133}, "band_gap_eV": {"HSE06": 5.62, "DD-r²SCAN": 6.79, "r²SCAN": 4.91}, "gap_under_pressure_meV_per_GPa": {"HSE06": 43.7, "DD-r²SCAN": 43.8, "r²SCAN": 42.1, "G₀W₀": 47.5}, "dipole_to_add_per_unit_charge_for_the_conduction_band_in_HSE06_eV": [12.2, 12.2, 4.4, 0.0, 0.0, 0.0]}, "states": [{"charge": 2, "net_spin_μB": 0, "structure_in_HSE06": {"point_group_within_0.1_Å": "m", "in_words": "One H lies between the sites, with 1 N at 1.01 Å. One Ge has 4 N at 1.85 to 1.88 Å, and lies on a site of Al, which in the perfect crystal has 4 neighbours at a mean 1.89 Å. One Al lies between the sites, with 3 N at 1.83 to 1.84 Å, 1 H at 1.98 Å, 1 N at 2.05 Å and 3 Al at 2.57 to 2.58 Å. A site of Al, which in the perfect crystal has 4 neighbours at a mean 1.89 Å, is empty, with 3 N at 1.93 to 1.94 Å and 1 N at 2.11 Å from its middle.", "nearest_atoms_Å": ["Al 0.42 0.23 -1.57", "H 0.37 0.24 0.41", "Ge -1.20 -0.70 1.85", "N 0.39 0.22 1.42", "N 0.41 2.05 -1.35", "N 1.99 -0.69 -1.36", "N -1.16 -0.68 -1.36", "N -1.14 -2.43 1.19", "N -2.67 0.21 1.19", "N -1.15 -0.67 3.70", "N 0.41 0.23 -3.62", "Al 0.41 2.15 -3.27", "Al 2.08 -0.74 -3.28", "Al -1.25 -0.73 -3.28"]}, "Bader_charges_and_volumes_in_HSE06": "H +0.28 e and 2.8 Å³; Ge +2.14 e and 8.3 Å³; Al +2.47 e and 3.6 Å³; the perfect host's Al +2.48 e and 3.7 Å³; the perfect host's N -2.48 e and 17.0 Å³", "elastic_dipole_eV": {"HSE06": [1.0, 1.0, 21.0, -0.1, -0.2, 0.0], "DD-r²SCAN": [0.8, 0.8, 21.3, -0.1, -0.2, 0.0], "r²SCAN": [1.4, 1.4, 21.5, -0.1, -0.2, 0.0]}, "relaxation_volume_Å3": {"HSE06": 6.5, "DD-r²SCAN": 6.2, "r²SCAN": 6.8}, "relaxation_volume_with_the_Fermi_level_at_the_conduction_band_Å3": {"HSE06": 20.5, "DD-r²SCAN": 20.2, "r²SCAN": 20.3}, "slopes_of_the_formation_energy": {"meV_per_%_of_biaxial_strain": {"(0 0 1)": {"HSE06": 101, "DD-r²SCAN": 105, "r²SCAN": 91}}, "meV_per_%_of_strain_under_uniaxial_stress": {"[1 0 0], [1 1 0], [0 1 0]": {"HSE06": 36, "DD-r²SCAN": 37, "r²SCAN": 33}}}}, {"charge": 0, "net_spin_μB": 0, "structure_in_HSE06": {"point_group_within_0.1_Å": "m", "in_words": "One Ge has 1 H at 1.72 Å and 4 N at 1.89 to 1.98 Å, and lies 0.17 Å from a site of Al, which in the perfect crystal has 4 neighbours at a mean 1.89 Å. One H lies between the sites, with 1 Ge at 1.72 Å and 2 Al at 1.80 Å.", "nearest_atoms_Å": ["Ge 0.70 -0.41 -0.29", "H -0.70 0.41 0.29", "Al -0.73 2.10 -0.30", "Al -2.19 -0.42 -0.30", "N -0.69 -1.47 -1.00", "N 0.92 1.33 -1.00", "N 0.88 -0.51 1.61", "N 2.33 -1.34 -0.90"]}, "Bader_charges_and_volumes_in_HSE06": "Ge +2.11 e and 7.9 Å³; H -0.73 e and 5.0 Å³", "elastic_dipole_eV": {"HSE06": [2.8, 3.0, 8.5, -0.1, 0.2, 0.2], "DD-r²SCAN": [2.6, 2.8, 8.8, -0.1, 0.2, 0.2], "r²SCAN": [2.8, 3.1, 8.9, -0.2, 0.3, 0.2]}, "relaxation_volume_Å3": {"HSE06": 3.8, "DD-r²SCAN": 3.6, "r²SCAN": 4.0}, "slopes_of_the_formation_energy": {"meV_per_%_of_biaxial_strain": {"(0 0 1)": {"HSE06": -8, "DD-r²SCAN": -4, "r²SCAN": -10}}, "meV_per_%_of_strain_under_uniaxial_stress": {"[1 0 0], [0 1 0]": {"HSE06": -2, "DD-r²SCAN": 0, "r²SCAN": -2}, "[1 1 0]": {"HSE06": -5, "DD-r²SCAN": -4, "r²SCAN": -7}}}}, {"charge": -2, "net_spin_μB": 0, "structure_in_HSE06": {"point_group_within_0.1_Å": "m", "in_words": "One Ge has 1 H at 1.71 Å, 2 N at 2.02 to 2.03 Å and 1 N at 2.35 Å, and lies 0.16 Å from a site of Al, which in the perfect crystal has 4 neighbours at a mean 1.89 Å. One H lies between the sites, with 1 Ge at 1.71 Å and 2 Al at 1.88 to 1.89 Å. One N lies between the sites, with 3 Al at 1.82 to 1.83 Å and 1 Al at 2.00 Å. A site of N, which in the perfect crystal has 4 neighbours at a mean 1.89 Å, is empty, with 1 Ge at 1.76 Å and 3 Al at 1.88 to 1.99 Å from its middle. The host's other largest moves are N by 0.35 Å.", "nearest_atoms_Å": ["Ge -0.33 0.19 -1.25", "H 1.05 -0.61 -0.63", "N -0.34 0.19 1.38", "Al -0.36 -1.62 1.26", "Al 1.22 1.12 1.26", "Al -1.91 1.10 1.17", "Al 2.61 0.18 -1.33", "Al 1.15 -2.35 -1.34", "Al -0.38 0.21 3.37", "N -0.42 -1.65 -2.10", "N 1.21 1.20 -2.10", "N -2.19 1.27 -2.17"]}, "Bader_charges_and_volumes_in_HSE06": "Ge +1.04 e and 13.8 Å³; H -0.69 e and 5.3 Å³; N -2.46 e and 15.1 Å³", "elastic_dipole_eV": {"HSE06": [21.4, 20.5, 13.5, -2.3, 3.9, -0.8], "DD-r²SCAN": [21.7, 20.8, 14.6, -2.5, 4.3, -0.8], "r²SCAN": [21.6, 20.5, 13.4, -2.2, 3.8, -0.9]}, "relaxation_volume_Å3": {"HSE06": 13.7, "DD-r²SCAN": 13.6, "r²SCAN": 13.9}, "relaxation_volume_with_the_Fermi_level_at_the_conduction_band_Å3": {"HSE06": -0.2, "DD-r²SCAN": -0.4, "r²SCAN": 0.4}, "slopes_of_the_formation_energy": {"meV_per_%_of_biaxial_strain": {"(0 0 1)": {"HSE06": -341, "DD-r²SCAN": -343, "r²SCAN": -347}}, "meV_per_%_of_strain_under_uniaxial_stress": {"[1 0 0], [0 1 0]": {"HSE06": -127, "DD-r²SCAN": -128, "r²SCAN": -131}, "[1 1 0]": {"HSE06": -110, "DD-r²SCAN": -110, "r²SCAN": -110}}}}], "levels": [{"transition": "(+2/0)", "above_the_valence_band_eV": {"HSE06": 2.69, "DD-r²SCAN": 3.18, "r²SCAN": 2.08}, "growth_of_its_distance_from_the_valence_band_meV_per_GPa": {"HSE06": -8, "DD-r²SCAN": -8, "r²SCAN": -9}, "growth_of_its_distance_from_the_conduction_band_meV_per_GPa": {"HSE06": 52, "DD-r²SCAN": 52, "r²SCAN": 51}}, {"transition": "(0/-2)", "above_the_valence_band_eV": {"HSE06": 5.11, "DD-r²SCAN": 5.75, "r²SCAN": 4.49}, "growth_of_its_distance_from_the_valence_band_meV_per_GPa": {"HSE06": 31, "DD-r²SCAN": 31, "r²SCAN": 31}, "growth_of_its_distance_from_the_conduction_band_meV_per_GPa": {"HSE06": 13, "DD-r²SCAN": 13, "r²SCAN": 11}}], "agreement_of_the_methods": "Each of the defect's volumes and slopes has 3 methods. Of the 14 that aren't close to zero, they agree on every sign, and their range is a median 6% of the largest size. They agree on the order of the charges' volumes.", "series_in_HSE06": {"hydrostatic_pressure": {"volume_change_%": [-1.5, 0.0, 1.5], "pressure_GPa": [3.27, 0.0, -3.08], "band_gap_eV": [5.761, 5.623, 5.485], "charge_+2": {"change_in_formation_energy_meV": [130, 0, -126], "the_same_at_the_conduction_band_meV": [406, 0, -402], "mean_distance_from_H_to_its_1_nearest_N_Å": [1.005, 1.006, 1.008], "mean_distance_from_Ge_to_its_4_nearest_N_Å": [1.852, 1.859, 1.867]}, "charge_0": {"change_in_formation_energy_meV": [76, 0, -74], "mean_distance_from_Ge_to_its_1_nearest_H_Å": [1.716, 1.72, 1.725], "mean_distance_from_H_to_its_1_nearest_Ge_Å": [1.716, 1.72, 1.725]}, "charge_-2": {"change_in_formation_energy_meV": [270, 0, -274], "mean_distance_from_Ge_to_its_1_nearest_H_Å": [1.724, 1.708, 1.696], "mean_distance_from_H_to_its_1_nearest_Ge_Å": [1.724, 1.708, 1.696]}, "(+2/0)_above_the_valence_band_eV": [2.662, 2.689, 2.716], "(0/-2)_above_the_valence_band_eV": [5.209, 5.112, 5.012]}, "biaxial_strain_on_(0 0 1)": {"strain_%": [-2.0, -1.0, 0.0, 1.0, 2.0], "stress_GPa": [-10.51, -5.05, 0.0, 4.65, 8.92], "volume_change_per_unit_strain": 1.42, "band_gap_eV": [6.014, 5.84, 5.623, 5.405, 5.189], "rise_of_the_valence_top_beyond_its_mean_slope_meV": [28, -2, 0, -4, -15], "charge_+2": {"change_in_formation_energy_meV": [-137, -103, 0, 93, 174], "the_same_at_the_conduction_band_meV": [646, 332, 0, -342, -693], "mean_distance_from_H_to_its_1_nearest_N_Å": [1.006, 1.006, 1.006, 1.006, 1.006], "mean_distance_from_Ge_to_its_4_nearest_N_Å": [1.844, 1.852, 1.859, 1.867, 1.874]}, "charge_0": {"change_in_formation_energy_meV": [13, 7, 0, -9, -20], "mean_distance_from_Ge_to_its_1_nearest_H_Å": [1.701, 1.711, 1.72, 1.73, 1.738], "mean_distance_from_H_to_its_1_nearest_Ge_Å": [1.701, 1.711, 1.72, 1.73, 1.738]}, "charge_-2": {"change_in_formation_energy_meV": [554, 326, 0, -358, -748], "mean_distance_from_Ge_to_its_1_nearest_H_Å": [1.768, 1.748, 1.708, 1.672, 1.65], "mean_distance_from_H_to_its_1_nearest_Ge_Å": [1.768, 1.748, 1.708, 1.672, 1.65]}, "(+2/0)_above_the_valence_band_eV": [2.764, 2.744, 2.689, 2.638, 2.592], "(0/-2)_above_the_valence_band_eV": [5.383, 5.272, 5.112, 4.938, 4.748]}, "uniaxial_stress_along_[1 0 0]_unless_another_is_named": {"strain_%": [-1.0, 0.0, 1.0], "stress_GPa": [-3.53, 0.0, 3.35], "volume_change_per_unit_strain": 0.51, "band_gap_eV": [5.698, 5.623, 5.544], "charge_+2": {"direction": ["[1 0 0]", null, "[0 1 0]"], "change_in_formation_energy_meV": [-36, 0, 33], "the_same_at_the_conduction_band_meV": [114, 0, -124], "mean_distance_from_H_to_its_1_nearest_N_Å": [1.006, 1.006, 1.007], "mean_distance_from_Ge_to_its_4_nearest_N_Å": [1.857, 1.859, 1.862]}, "charge_0": {"direction": ["[1 0 0]", null, "[1 1 0]"], "change_in_formation_energy_meV": [3, 0, -5], "mean_distance_from_Ge_to_its_1_nearest_H_Å": [1.711, 1.72, 1.707], "mean_distance_from_H_to_its_1_nearest_Ge_Å": [1.711, 1.72, 1.707]}, "charge_-2": {"direction": ["[1 1 0]", null, "[1 0 0]"], "change_in_formation_energy_meV": [106, 0, -134], "mean_distance_from_Ge_to_its_1_nearest_H_Å": [1.723, 1.708, 1.693], "mean_distance_from_H_to_its_1_nearest_Ge_Å": [1.723, 1.708, 1.693]}, "(+2/0)_above_the_valence_band_eV": [2.709, 2.689, 2.67], "(0/-2)_above_the_valence_band_eV": [5.164, 5.112, 5.048]}}, "run_times": ["HSE06 relaxation and search for lower states of the perfect supercell, in the DFT code (160 atoms): 27 s on one H200.", "HSE06 relaxation and search for lower states, in the DFT code, 3 runs (161 atoms): 22 to 28 s each on one H200.", "HSE06 relaxations and searches for lower states under strain of the perfect supercell, in the DFT code, 4 runs (160 atoms): 36 to 61 s each on one H200.", "HSE06 relaxations and searches for lower states under strain of the perfect supercell, in the DFT code (160 atoms): 39 s on one H100.", "HSE06 relaxations and searches for lower states under strain, in the DFT code, 3 runs (161 atoms): 123 to 138 s each on one H200.", "DD-r²SCAN relaxation and search for lower states of the perfect supercell, in the DFT code (160 atoms): 27 s on one H200.", "DD-r²SCAN relaxation and search for lower states, in the DFT code, 3 runs (161 atoms): 28 to 31 s each on one H200.", "r²SCAN relaxation and search for lower states of the perfect supercell, in the DFT code (160 atoms): 79 s on 8 vCPUs (AMD EPYC).", "r²SCAN relaxation and search for lower states, in the DFT code, 3 runs (161 atoms): 80 to 135 s each on 8 vCPUs (AMD EPYC)."]}